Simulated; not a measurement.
{"series": "The ideal strength of β-Si3N4-type crystals in shear on (1 1 -2 0) along [0 0 0 1]", "what_changes": "the crystal", "about": "These values are gathered from the members' own records, and the series may have further members that aren't given here. A pair of members is compared in the methods that have both. The methods disagree on it if two put it in opposite orders, each by more than any stated margin, and it's otherwise too close to tell if one is within that margin. Signs are counted likewise. A percentage is null where the mean size is within the margin. Agreement between methods doesn't show that they're right.", "quantities": [{"quantity": "the peak stress, in GPa", "methods_and_checks": ["The ideal strength is the first peak of the true stress against the engineering strain, along a path that keeps the cell's periodicity and the symmetry that the load leaves. It is an upper bound for a crystal with no defects, and real ones usually fail far below it. Each functional followed its own path in VASP 6.6.1 (a patched build), but any value of HSE06's is an estimate from a single point. On the cases calculated so far, the main method missed its check against published measurements, most of them taken from abstracts or at second hand: a crystal's lowest limit in shear differed from the stress at an indenter's first pop-in by 38% (1.9 GPa) at the median of 22 crystals, and was the higher in 12, and the order was right in 83% of the pairs whose measurements differ by over 30%."], "members": [{"member": "β-Si3N4-type Si3N4", "r2SCAN": 23.8, "PBEsol": 19.5, "RPBE": 21.1, "HSE06": 23.2}, {"member": "β-Si3N4-type Ge3N4", "note": "In r²SCAN the path becomes unstable at very roughly 25.5% strain and 14.9 GPa, which is 95% of its highest stress, by a long elastic wave that runs along about (-0.8, 0.4, 0.4) in x, y and z and moves the atoms along (0.1, 0.8, -0.6). The tests place it only between 14.6 and 15.7 GPa. Beyond that the crystal would leave this path. It may fail there, or turn into a less symmetric form that carries more, which wasn't followed.", "r2SCAN": 15.7, "PBEsol": 12.8, "RPBE": 13.4, "HSE06": 16.5}], "agreement": {"margin": 0.2, "all methods": {"on_each_member's_sign": {"agree": 2, "disagree": 0}, "on_each_pair's_order": {"agree": 1, "disagree": 0}}, "PBEsol against r2SCAN": {"on_each_member's_sign": {"agree": 2, "disagree": 0}, "on_each_pair's_order": {"agree": 1, "disagree": 0}, "mean_difference": -3.6, "mean_absolute_difference_as_percent_of_the_mean_size": 18.2, "mean_absolute_difference_in_changes_between_members_as_percent_of_their_mean_size": 17.3}, "RPBE against r2SCAN": {"on_each_member's_sign": {"agree": 2, "disagree": 0}, "on_each_pair's_order": {"agree": 1, "disagree": 0}, "mean_difference": -2.5, "mean_absolute_difference_as_percent_of_the_mean_size": 12.7, "mean_absolute_difference_in_changes_between_members_as_percent_of_their_mean_size": 4.9}, "HSE06 against r2SCAN": {"on_each_member's_sign": {"agree": 2, "disagree": 0}, "on_each_pair's_order": {"agree": 1, "disagree": 0}, "mean_difference": 0.1, "mean_absolute_difference_as_percent_of_the_mean_size": 3.5, "mean_absolute_difference_in_changes_between_members_as_percent_of_their_mean_size": 17.3}}}, {"quantity": "the strain at the peak, in per cent", "methods_and_checks": ["The ideal strength is the first peak of the true stress against the engineering strain, along a path that keeps the cell's periodicity and the symmetry that the load leaves. It is an upper bound for a crystal with no defects, and real ones usually fail far below it. Each functional followed its own path in VASP 6.6.1 (a patched build), but any value of HSE06's is an estimate from a single point. On the cases calculated so far, the main method missed its check against published measurements, most of them taken from abstracts or at second hand: a crystal's lowest limit in shear differed from the stress at an indenter's first pop-in by 38% (1.9 GPa) at the median of 22 crystals, and was the higher in 12, and the order was right in 83% of the pairs whose measurements differ by over 30%."], "members": [{"member": "β-Si3N4-type Si3N4", "r2SCAN": 28.0, "PBEsol": 26.2, "RPBE": 27.1}, {"member": "β-Si3N4-type Ge3N4", "note": "In r²SCAN the path becomes unstable at very roughly 25.5% strain and 14.9 GPa, which is 95% of its highest stress, by a long elastic wave that runs along about (-0.8, 0.4, 0.4) in x, y and z and moves the atoms along (0.1, 0.8, -0.6). The tests place it only between 14.6 and 15.7 GPa. Beyond that the crystal would leave this path. It may fail there, or turn into a less symmetric form that carries more, which wasn't followed.", "r2SCAN": 28.0, "PBEsol": 24.9, "RPBE": 25.8}], "agreement": {"margin": 2.0, "all methods": {"on_each_member's_sign": {"agree": 2, "disagree": 0}, "on_each_pair's_order": {"agree": 0, "disagree": 0, "too_close_to_tell": 1}}, "PBEsol against r2SCAN": {"on_each_member's_sign": {"agree": 2, "disagree": 0}, "on_each_pair's_order": {"agree": 0, "disagree": 0, "too_close_to_tell": 1}, "mean_difference": -2.45, "mean_absolute_difference_as_percent_of_the_mean_size": 8.8, "mean_absolute_difference_in_changes_between_members_as_percent_of_their_mean_size": null}, "RPBE against r2SCAN": {"on_each_member's_sign": {"agree": 2, "disagree": 0}, "on_each_pair's_order": {"agree": 0, "disagree": 0, "too_close_to_tell": 1}, "mean_difference": -1.55, "mean_absolute_difference_as_percent_of_the_mean_size": 5.5, "mean_absolute_difference_in_changes_between_members_as_percent_of_their_mean_size": null}}}]}